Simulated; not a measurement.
{"formula": "La4Pd12Al", "space_group": "Im-3m", "property": "Bader charges", "method": {"name": "r²SCAN, with Bader's analysis of the density", "program": "our DFT code", "known_error": "In our tests on over 100 crystals, our DFT code's and VASP's mean charges of an element differed by 0.01 e in the median, and by about 0.3 e at most, in perchlorates, where our DFT code's match a calculation with all the electrons."}, "notes": ["Sites are numbered by element in the order of the structure's list, and are given only where an element's atoms differ by 0.05 e or more.", "A Bader charge is not an oxidation state: in a salt it's usually smaller, and in an alloy it also counts how the atoms share the space.", "Our own script averages the atoms' charges, and gives any maximum of the density on a bond between two like atoms of a non-metal or metalloid to those atoms.", "Electrons between the atoms, as in an electride, count as an atom's unless the density has a maximum there."], "values": {"mean_charges_e": {"La": 1.55, "Pd": -0.66, "Al": 1.74}, "charges_of_unlike_sites_e": {"Pd1": -0.5, "Pd2": -0.83}, "mean_basin_volumes_Å3": {"La": 19.0, "Pd": 19.6, "Al": 6.9}}, "structure": {"cell": {"a": 8.597}, "sites": [["La", "8c", 0.25, 0.25, 0.25], ["Pd", "12d", 0.25, 0, 0.5], ["Pd", "12e", 0.2871, 0, 0], ["Al", "2a", 0, 0, 0]], "relaxed_in": "r²SCAN", "starting_structure": "a guess, made by putting other elements into another crystal's structure, and relaxing or resizing it with learned potentials"}, "ground_state": {"method": "r²SCAN", "program": "our DFT code", "energy_above_hull_meV_per_atom": 0, "magnetic_order": "none"}, "run_times": {"this_property": ["Our DFT code, r²SCAN single point with Bader charges (17 atoms, 7×7×7 k-mesh): 53 s on 4 vCPUs (AMD EPYC)."]}}